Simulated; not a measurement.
{"material": "R-3m KSmS₂(10-11) on R-3c CaCO₃(10-14)", "family": "junctions of semiconductors and insulators", "design": {"substrate": "CaCO3", "film": "KSmS2", "fit": 1}, "method": "One abrupt interface between two stoichiometric slabs in vacuum, at 0 K, with the film strained to the substrate. Indices are on the axes of each space group's standard setting. Each crystal was relaxed beforehand in r²SCAN+rVV10 in VASP. The learned potential PET-MAD ranked its faces and endings, and with D3 chose the arrangement, and but for magnetic metals and some other magnets set the film's thinning and inner displacements and each slab's far face, which DFT holds as they are. r²SCAN+rVV10 in our DFT code (PAW, 480 eV, dipole correction) relaxed up to 6 Å on each side of the interface, and the same atoms of each slab alone, for up to three pairs of endings. The values are those of the pair with the highest work of separation less the cost of its two cuts, which is the potential's less what the bare slabs gain in DFT. Band edges are those of the unstrained bulk crystals in HSE06, plus any spin–orbit shift from r²SCAN in VASP, lined up by the atoms' potentials in each slab's middle, and followed to the interface along any field there.", "check_against_measurements": {"summary": "The valence offsets were compared with published measurements on 103 pairs, whatever face was measured, and the conduction offsets on 40, many of them derived from measured gaps. They were 0.91 and 0.93 eV off (root mean square). Half of the valence offsets were within 0.38 eV, but 19 missed by over 1 eV, and the worst by 3.9 eV. Sorted afterwards, those with a face that is said to be made neutral by a partly filled plane, or with a warning of a field, did no better than predicting no change, and those with a gap of over 6 eV were about 1.2 eV off. The work and the dipole are unchecked. About a fifth of the library was added after this comparison: most of its magnets, ordered alloys and semimetals, every crystal of over 24 atoms, and those with Pr, Nd or a noble gas.", "properties": {"valence offset": {"bar": "missed, with a mean error in a change of 0.92 eV, against a bar of 0.35 and 1.76 for predicting no change", "least_change_taken_as_resolved": "0.95 eV"}, "conduction offset": {"bar": "missed, with a mean error in a change of 0.70 eV, against a bar of 0.35 and 1.42 for predicting no change", "least_change_taken_as_resolved": "0.95 eV"}}}, "known_limit": "Where our DFT code holds a lanthanide's 4f shell in the core, it uses pslibrary's PAW files with an added f projector. That projector was set by agreement with VASP, so a repeat in VASP isn't wholly independent. Our DFT code often warns that a k-mesh, which is shifted off Γ, lacks the crystal's symmetry. For 107 bulk crystals with that warning, the HSE06 gaps were within 0.1 eV of VASP's. Its effect on the slabs is untested.", "warnings": ["The 4f electrons of Sm are held in the core, as for a trivalent atom, by pslibrary's PAW files with an added f projector that was set by agreement with VASP.", "Nothing tests how far the two crystals would react in time, or whether this interface could be grown. Other faces, endings or oxygen contents can give very different values."], "caution": "Some of these results are doubtful; see the notes after them.", "substrate": {"formula": "CaCO3", "space_group": "R-3c", "lattice_lengths_A": [5.006, 5.006, 16.782], "face": "(10-14)", "cells_in_the_ending": 1, "outer_planes_before_relaxing": "O₂, Ca₂C₂O₂ at 0.8 Å, O₂ at 1.6 Å", "on_the_relaxed_bare_face": "each element's outermost atom lies at a depth of 0.0 Å for O, 0.7 Å for C and 0.8 Å for Ca", "hse06_gap_eV": 7.13, "r2scan_rvv10_gap_without_spin_orbit_coupling_eV": 5.76, "spin_orbit_coupling_included": false, "bare_ionisation_energy_eV": 7.48, "bare_electron_affinity_eV": 0.34}, "film": {"formula": "KSmS2", "space_group": "R-3m", "lattice_lengths_A": [4.114, 4.114, 21.859], "face": "(10-11)", "cells_in_the_ending": 2, "outer_planes_before_relaxing": "K, S₂ at 0.8 Å, Sm₂ at 1.8 Å, S₂ at 2.7 Å", "on_the_relaxed_bare_face": "each element's outermost atom lies at a depth of 0.0 Å for K, 0.8 Å for S and 1.9 Å for Sm", "note": "The lattice lengths are the unstrained crystal's, and the bare levels the strained film's.", "hse06_gap_eV": 3.09, "r2scan_rvv10_gap_without_spin_orbit_coupling_eV": 2.55, "spin_orbit_coupling_included": true, "bare_ionisation_energy_eV": 5.14, "bare_electron_affinity_eV": 2.05}, "fit": "4 cells of KSmS₂(10-11) on 3 of CaCO₃(10-14), with [2-31-1] along [3-2-1-1], in 120.8 Å² and 276 atoms; the film is strained by +2.5% and −3.0% in the plane and +1.0% along its normal", "values": {"valence_offset_eV": 1.91, "conduction_offset_eV": -2.13, "work_of_separation_J_per_m2": 0.51, "shortest_distance_across_A": 2.4, "interface_dipole_eV": -0.43, "alignment": "straddling (type I), with the lower conduction edge in KSmS₂ and the higher valence edge in KSmS₂"}, "standard_errors": {}, "definitions": {"valence_offset_eV": "The film's valence edge less the substrate's.", "conduction_offset_eV": "The film's conduction edge less the substrate's.", "work_of_separation_J_per_m2": "The energy to part the interface into two relaxed slabs, with the film still strained.", "shortest_distance_across_A": "The shortest distance between an atom of the substrate and one of the film.", "interface_dipole_eV": "How far joining raises the film's levels against the substrate's, from where a common vacuum level puts them."}, "search": ["the learned potential PET-MAD, with D3's dispersion, relaxed 32 placings, and has a work of separation of 0.53 J/m² for this one", "CaCO₃ ends, before relaxing and in one cell of its face, in O₂, Ca₂C₂O₂ at 0.8 Å, O₂ at 1.6 Å", "KSmS₂(10-11) is made neutral by a partly filled outer plane, and ends, before relaxing and in 2 cells of its face, in K, S₂ at 0.8 Å, Sm₂ at 1.8 Å, S₂ at 2.7 Å", "the potential has no spin, and was given Y in place of Sm"], "other_endings": [], "bonding": "shortest distance across 2.40 Å (Sm–O, the film's atom first); contacts within 1.17 times their covalent radii and 0.7 Å of both atoms' shortest: Sm–O 2.5 per nm² at 2.40–2.84 Å, K–O 2.5 per nm² at 2.47–2.69 Å, S–Ca 3.3 per nm² at 2.80–3.20 Å, K–C 1.7 per nm² at 2.97–3.07 Å, K–Ca 0.8 per nm² at 3.14 Å", "structure": {"cell_A": [[5.006, 8.044, 0.0], [-10.013, 8.044, 0.0], [0.0, 0.0, 51.84]], "symbols": "O O Ca Ca C C O O O O O O Ca Ca C C O O O O O O Ca Ca C C O O O O O O Ca Ca C C O O O O O O Ca Ca C C O O O O O O Ca Ca C C O O O O O O Ca Ca C C O O O O O O Ca Ca C C O O O O O O Ca Ca C C O O O O O O Ca Ca C C O O O O O O Ca Ca C C O O O O O O Ca Ca C C O O O O O O Ca Ca C C O O O O O O Ca Ca C C O O O O O O Ca Ca C C O O O O O O Ca Ca C C O O O O O O Ca Ca C C O O O O O O Ca Ca C C O O O O K S S Sm Sm S S K K S S Sm Sm S S K K S S Sm Sm S S K K S S Sm Sm S S K K S S Sm Sm S S K K S S Sm Sm S S K K S S Sm Sm S S K K S S Sm Sm S S K K S S Sm Sm S S K K S S Sm Sm S S K K S S Sm Sm S S K K S S Sm Sm S S K", "substrate_atoms": 180, "positions_from_the_learned_potential_A": [[-0.82, 9.86, 6.64], [-4.19, 13.87, 6.64], [-2.53, 12.49, 7.39], [-2.49, 8.47, 7.39], [-4.98, 14.6, 7.31], [-5.04, 10.58, 7.31], [-6.27, 6.44, 7.22], [-3.76, 10.46, 7.22], [-4.5, 15.52, 8.11], [-0.51, 11.49, 8.12], [-3.12, 12.9, 9.59], [-1.89, 8.87, 9.59], [-5.0, 15.75, 10.36], [-5.01, 11.73, 10.36], [-2.51, 9.69, 10.37], [-2.5, 13.71, 10.37], [-3.8, 9.72, 10.37], [-6.22, 5.7, 10.38], [-1.84, 10.47, 11.14], [-3.17, 14.49, 11.14], [-5.65, 7.95, 12.61], [-4.36, 11.97, 12.61], [-2.5, 10.76, 13.39], [-7.51, 6.74, 13.39], [-5.01, 12.77, 13.39], [-5.01, 8.75, 13.39], [-1.29, 12.77, 13.39], [-3.72, 8.75, 13.39], [-4.36, 13.58, 14.17], [-0.65, 9.56, 14.17], [-3.15, 11.06, 15.63], [-6.86, 7.04, 15.63], [-5.01, 13.88, 16.4], [-5.01, 9.86, 16.4], [-7.51, 7.85, 16.4], [-2.5, 11.87, 16.4], [-8.8, 7.85, 16.4], [-1.21, 11.87, 16.4], [-1.86, 8.65, 17.18], [-3.15, 12.67, 17.18], [-5.7, 6.19, 18.6], [-4.42, 9.98, 18.63], [-2.49, 8.84, 19.42], [-2.44, 12.89, 19.35], [-5.07, 10.86, 19.28], [-5.01, 14.94, 19.54], [-1.33, 10.84, 19.33], [-3.72, 14.82, 19.55], [-4.42, 11.79, 19.9], [-5.62, 7.7, 20.21], [-3.26, 9.34, 21.62], [-2.51, 12.67, 21.76], [-4.67, 11.86, 22.1], [-5.09, 8.01, 22.43], [-2.59, 13.7, 22.57], [-2.54, 9.75, 22.62], [-3.72, 13.91, 23.16], [-1.29, 9.94, 22.51], [-6.57, 6.35, 22.72], [-3.18, 9.97, 23.74], [-5.83, 9.86, 6.64], [0.81, 5.83, 6.64], [2.48, 4.45, 7.39], [-7.49, 8.47, 7.39], [0.02, 6.56, 7.31], [-0.04, 2.53, 7.31], [3.74, 6.44, 7.22], [1.25, 2.42, 7.22], [0.5, 7.47, 8.11], [-5.52, 11.49, 8.12], [1.89, 4.85, 9.59], [-6.9, 8.87, 9.59], [0.0, 7.7, 10.36], [-0.01, 3.68, 10.36], [-7.52, 9.69, 10.37], [2.51, 5.67, 10.37], [-8.8, 9.72, 10.37], [-6.22, 13.74, 10.38], [-6.85, 10.47, 11.14], [1.84, 6.45, 11.14], [4.36, 7.95, 12.61], [0.65, 3.93, 12.61], [-7.51, 10.76, 13.39], [2.5, 6.74, 13.39], [0.0, 4.73, 13.39], [0.0, 0.71, 13.39], [-6.3, 12.77, 13.39], [-8.72, 8.75, 13.39], [0.65, 5.53, 14.17], [-5.65, 9.56, 14.17], [1.86, 3.02, 15.63], [3.15, 7.04, 15.63], [0.0, 5.84, 16.4], [0.0, 1.81, 16.4], [2.5, 7.85, 16.4], [-7.51, 11.87, 16.4], [1.21, 7.85, 16.4], [-6.22, 11.87, 16.4], [-6.86, 8.65, 17.18], [1.86, 4.63, 17.18], [-5.72, 14.29, 18.7], [0.6, 2.06, 18.71], [-7.55, 8.81, 19.37], [2.51, 4.88, 19.49], [-0.04, 2.88, 19.47], [-0.01, 6.94, 19.44], [-6.35, 10.83, 19.35], [1.27, 6.87, 19.35], [0.59, 3.73, 20.19], [4.44, 7.71, 20.36], [-7.83, 8.92, 21.66], [-6.55, 13.13, 21.71], [0.03, 4.16, 22.5], [-9.87, 8.08, 22.6], [2.78, 5.97, 22.39], [-7.4, 9.98, 22.26], [1.49, 6.01, 22.2], [-6.11, 10.1, 22.45], [3.36, 6.75, 23.2], [-8.18, 10.85, 22.67], [-0.82, 1.81, 6.64], [-4.19, 5.83, 6.64], [-2.53, 4.45, 7.39], [2.52, 8.47, 7.39], [-4.98, 6.56, 7.31], [-0.04, 10.58, 7.31], [-1.26, 6.44, 7.22], [1.25, 10.46, 7.22], [-4.5, 7.47, 8.11], [-0.51, 3.44, 8.12], [-3.12, 4.85, 9.59], [3.11, 8.87, 9.59], [-5.0, 7.7, 10.36], [-0.01, 11.73, 10.36], [2.49, 9.69, 10.37], [-2.5, 5.67, 10.37], [1.21, 9.72, 10.37], [-1.22, 5.7, 10.38], [-1.84, 2.43, 11.14], [-3.17, 6.45, 11.14], [-0.65, 7.95, 12.61], [-4.36, 3.93, 12.61], [-2.5, 2.72, 13.39], [-2.5, 6.74, 13.39], [-5.01, 4.73, 13.39], [0.0, 8.75, 13.39], [-1.29, 4.73, 13.39], [1.29, 8.75, 13.39], [-4.36, 5.53, 14.17], [-0.65, 1.51, 14.17], [-3.15, 3.02, 15.63], [-1.86, 7.04, 15.63], [-5.01, 5.84, 16.4], [0.0, 9.86, 16.4], [-2.5, 7.85, 16.4], [-2.5, 3.82, 16.4], [-3.79, 7.85, 16.4], [-1.21, 3.82, 16.4], [3.15, 8.65, 17.18], [-3.15, 4.63, 17.18], [-0.75, 6.21, 18.68], [0.73, 10.23, 18.72], [2.54, 8.83, 19.42], [-2.52, 4.85, 19.43], [-0.05, 10.98, 19.41], [-5.01, 6.91, 19.41], [-1.32, 2.83, 19.52], [-3.73, 6.85, 19.41], [-4.59, 3.87, 20.17], [-0.56, 7.75, 20.28], [2.05, 9.11, 21.71], [-1.84, 5.39, 21.62], [-0.23, 12.2, 22.4], [0.21, 7.94, 22.51], [-2.44, 5.84, 22.66], [-2.44, 2.07, 22.35], [-3.71, 6.04, 22.69], [-1.19, 2.04, 22.7], [-1.69, 6.07, 23.71], [-3.18, 3.06, 22.67], [-1.38, 10.18, 45.2], [-5.01, 4.73, 44.32], [1.28, 8.86, 44.36], [-4.44, 7.14, 43.31], [-5.61, 11.23, 43.25], [-3.31, 9.68, 42.56], [-4.64, 13.73, 42.51], [-1.85, 12.35, 41.81], [-0.56, 8.26, 41.82], [-5.31, 6.91, 40.84], [0.96, 10.91, 40.82], [-4.32, 9.4, 39.99], [-5.59, 13.42, 39.99], [-3.45, 11.84, 39.11], [-2.2, 7.82, 39.11], [-6.92, 6.51, 38.27], [-0.66, 10.53, 38.27], [2.13, 9.21, 37.44], [-4.12, 5.19, 37.44], [-4.46, 11.61, 36.5], [-3.21, 7.59, 36.5], [-3.54, 14.01, 35.56], [-2.29, 9.99, 35.56], [0.5, 8.67, 34.72], [-5.76, 4.65, 34.72], [-5.47, 11.38, 33.89], [-4.21, 7.36, 33.89], [-4.55, 13.78, 32.95], [-3.3, 9.76, 32.95], [-1.13, 8.13, 32.0], [-2.38, 12.15, 32.0], [0.41, 10.84, 31.17], [-5.85, 6.82, 31.17], [-5.56, 13.55, 30.34], [-4.31, 9.53, 30.34], [-2.15, 7.96, 29.4], [-3.4, 11.95, 29.4], [-1.26, 10.43, 28.51], [-7.49, 6.4, 28.51], [-4.75, 5.06, 27.75], [1.57, 8.92, 27.77], [-3.24, 7.65, 26.92], [-4.46, 11.71, 26.84], [-2.3, 10.09, 25.91], [-3.37, 14.17, 25.95], [-1.36, 12.51, 25.16], [-0.15, 8.51, 25.23], [-6.56, 11.55, 24.63], [1.12, 2.14, 45.2], [2.5, 4.73, 44.32], [-6.23, 8.86, 44.36], [3.07, 7.14, 43.31], [-3.11, 3.18, 43.25], [-0.81, 1.63, 42.56], [-2.14, 5.68, 42.51], [0.65, 4.31, 41.81], [-8.07, 8.26, 41.82], [2.2, 6.91, 40.84], [-6.55, 10.91, 40.82], [3.19, 9.4, 39.99], [-3.09, 5.38, 39.99], [-0.95, 3.8, 39.11], [-9.71, 7.82, 39.11], [0.59, 6.51, 38.27], [-8.17, 10.53, 38.27], [-5.38, 9.21, 37.44], [-6.63, 13.24, 37.44], [-1.96, 3.57, 36.5], [4.3, 7.59, 36.5], [-1.04, 5.97, 35.56], [0.21, 1.94, 35.56], [-7.01, 8.67, 34.72], [1.75, 4.65, 34.72], [-2.96, 3.34, 33.89], [3.29, 7.36, 33.89], [-2.05, 5.74, 32.95], [-0.8, 1.71, 32.95], [-8.64, 8.13, 32.0], [0.12, 4.11, 32.0], [-7.1, 10.84, 31.17], [1.66, 6.82, 31.17], [-3.05, 5.5, 30.34], [-1.8, 1.48, 30.34], [-9.67, 7.91, 29.44], [-0.91, 3.97, 29.5], [1.31, 2.38, 28.64], [-0.03, 6.41, 28.56], [2.73, 5.1, 27.68], [-5.96, 9.02, 27.61], [4.35, 7.59, 26.93], [-1.94, 3.6, 27.1], [0.24, 2.05, 26.28], [-1.1, 6.15, 25.97], [0.79, 4.44, 25.24], [-7.9, 8.62, 25.06], [-3.76, 3.04, 25.06]], "relaxed_positions_A": [[-0.82, 9.86, 6.64], [-4.19, 13.87, 6.64], [-2.53, 12.49, 7.39], [-2.49, 8.47, 7.39], [-4.98, 14.6, 7.31], [-5.04, 10.58, 7.31], [-6.27, 6.44, 7.22], [-3.76, 10.46, 7.22], [-4.5, 15.52, 8.11], [-0.51, 11.49, 8.12], [-3.12, 12.9, 9.59], [-1.89, 8.87, 9.59], [-5.0, 15.75, 10.36], [-5.01, 11.73, 10.36], [-2.51, 9.69, 10.37], [-2.5, 13.71, 10.37], [-3.8, 9.72, 10.37], [-6.22, 5.7, 10.38], [-1.84, 10.47, 11.14], [-3.17, 14.49, 11.14], [-5.65, 7.95, 12.61], [-4.36, 11.97, 12.61], [-2.5, 10.76, 13.39], [-7.51, 6.74, 13.39], [-5.01, 12.77, 13.39], [-5.01, 8.75, 13.39], [-1.29, 12.77, 13.39], [-3.72, 8.75, 13.39], [-4.36, 13.58, 14.17], [-0.65, 9.56, 14.17], [-3.15, 11.06, 15.63], [-6.86, 7.04, 15.63], [-5.01, 13.88, 16.4], [-5.01, 9.86, 16.4], [-7.51, 7.85, 16.4], [-2.5, 11.87, 16.4], [-8.8, 7.85, 16.4], [-1.21, 11.87, 16.4], [-1.86, 8.65, 17.18], [-3.15, 12.67, 17.18], [-5.76, 6.23, 18.58], [-4.42, 9.98, 18.62], [-2.5, 8.81, 19.41], [-2.45, 12.89, 19.36], [-5.07, 10.85, 19.28], [-5.03, 14.95, 19.52], [-1.35, 10.82, 19.28], [-3.74, 14.82, 19.54], [-4.43, 11.77, 19.91], [-5.61, 7.71, 20.22], [-3.21, 9.23, 21.62], [-2.53, 12.67, 21.75], [-4.67, 11.87, 22.11], [-5.09, 8.01, 22.46], [-2.6, 13.71, 22.56], [-2.52, 9.77, 22.58], [-3.72, 13.9, 23.18], [-1.27, 9.98, 22.45], [-6.58, 6.36, 22.69], [-3.19, 10.1, 23.65], [-5.83, 9.86, 6.64], [0.81, 5.83, 6.64], [2.48, 4.45, 7.39], [-7.49, 8.47, 7.39], [0.02, 6.56, 7.31], [-0.04, 2.53, 7.31], [3.74, 6.44, 7.22], [1.25, 2.42, 7.22], [0.5, 7.47, 8.11], [-5.52, 11.49, 8.12], [1.89, 4.85, 9.59], [-6.9, 8.87, 9.59], [0.0, 7.7, 10.36], [-0.01, 3.68, 10.36], [-7.52, 9.69, 10.37], [2.51, 5.67, 10.37], [-8.8, 9.72, 10.37], [-6.22, 13.74, 10.38], [-6.85, 10.47, 11.14], [1.84, 6.45, 11.14], [4.36, 7.95, 12.61], [0.65, 3.93, 12.61], [-7.51, 10.76, 13.39], [2.5, 6.74, 13.39], [0.0, 4.73, 13.39], [0.0, 0.71, 13.39], [-6.3, 12.77, 13.39], [-8.72, 8.75, 13.39], [0.65, 5.53, 14.17], [-5.65, 9.56, 14.17], [1.86, 3.02, 15.63], [3.15, 7.04, 15.63], [0.0, 5.84, 16.4], [0.0, 1.81, 16.4], [2.5, 7.85, 16.4], [-7.51, 11.87, 16.4], [1.21, 7.85, 16.4], [-6.22, 11.87, 16.4], [-6.86, 8.65, 17.18], [1.86, 4.63, 17.18], [-5.73, 14.28, 18.68], [0.6, 2.07, 18.69], [-7.55, 8.8, 19.37], [2.5, 4.88, 19.51], [-0.05, 2.88, 19.45], [-0.0, 6.96, 19.37], [-6.36, 10.84, 19.33], [1.27, 6.86, 19.24], [0.56, 3.75, 20.17], [4.42, 7.72, 20.34], [-7.88, 8.95, 21.63], [-6.51, 13.18, 21.68], [0.02, 4.2, 22.5], [-9.87, 8.09, 22.59], [2.78, 6.0, 22.33], [-7.41, 10.01, 22.21], [1.5, 6.02, 22.08], [-6.11, 10.1, 22.37], [3.32, 6.8, 23.15], [-8.16, 10.93, 22.62], [-0.82, 1.81, 6.64], [-4.19, 5.83, 6.64], [-2.53, 4.45, 7.39], [2.52, 8.47, 7.39], [-4.98, 6.56, 7.31], [-0.04, 10.58, 7.31], [-1.26, 6.44, 7.22], [1.25, 10.46, 7.22], [-4.5, 7.47, 8.11], [-0.51, 3.44, 8.12], [-3.12, 4.85, 9.59], [3.11, 8.87, 9.59], [-5.0, 7.7, 10.36], [-0.01, 11.73, 10.36], [2.49, 9.69, 10.37], [-2.5, 5.67, 10.37], [1.21, 9.72, 10.37], [-1.22, 5.7, 10.38], [-1.84, 2.43, 11.14], [-3.17, 6.45, 11.14], [-0.65, 7.95, 12.61], [-4.36, 3.93, 12.61], [-2.5, 2.72, 13.39], [-2.5, 6.74, 13.39], [-5.01, 4.73, 13.39], [0.0, 8.75, 13.39], [-1.29, 4.73, 13.39], [1.29, 8.75, 13.39], [-4.36, 5.53, 14.17], [-0.65, 1.51, 14.17], [-3.15, 3.02, 15.63], [-1.86, 7.04, 15.63], [-5.01, 5.84, 16.4], [0.0, 9.86, 16.4], [-2.5, 7.85, 16.4], [-2.5, 3.82, 16.4], [-3.79, 7.85, 16.4], [-1.21, 3.82, 16.4], [3.15, 8.65, 17.18], [-3.15, 4.63, 17.18], [-0.79, 6.24, 18.66], [0.73, 10.28, 18.69], [2.5, 8.84, 19.41], [-2.54, 4.85, 19.44], [-0.08, 11.01, 19.37], [-5.04, 6.93, 19.38], [-1.34, 2.82, 19.49], [-3.76, 6.84, 19.34], [-4.65, 3.92, 20.12], [-0.5, 7.81, 20.21], [2.03, 9.17, 21.68], [-1.78, 5.52, 21.55], [-0.24, 12.23, 22.38], [0.22, 7.96, 22.45], [-2.44, 5.83, 22.61], [-2.42, 2.12, 22.3], [-3.71, 6.05, 22.58], [-1.18, 2.06, 22.66], [-1.77, 5.93, 23.71], [-3.11, 3.16, 22.55], [-1.44, 10.17, 45.36], [-5.07, 4.72, 44.48], [1.21, 8.85, 44.52], [-4.51, 7.13, 43.47], [-5.68, 11.22, 43.41], [-3.37, 9.67, 42.72], [-4.71, 13.72, 42.66], [-1.92, 12.35, 41.96], [-0.63, 8.25, 41.98], [-5.38, 6.9, 40.99], [0.89, 10.9, 40.98], [-4.38, 9.39, 40.15], [-5.66, 13.41, 40.14], [-3.52, 11.83, 39.26], [-2.27, 7.81, 39.26], [-6.98, 6.5, 38.43], [-0.72, 10.52, 38.43], [2.07, 9.21, 37.59], [-4.19, 5.18, 37.59], [-4.53, 11.6, 36.65], [-3.27, 7.58, 36.65], [-3.61, 14.0, 35.71], [-2.36, 9.98, 35.71], [0.44, 8.66, 34.88], [-5.82, 4.64, 34.88], [-5.53, 11.37, 34.04], [-4.28, 7.35, 34.04], [-4.62, 13.77, 33.1], [-3.37, 9.75, 33.1], [-1.2, 8.12, 32.16], [-2.45, 12.15, 32.16], [0.35, 10.83, 31.32], [-5.91, 6.81, 31.32], [-5.62, 13.54, 30.49], [-4.37, 9.52, 30.49], [-2.21, 7.97, 29.51], [-3.44, 11.96, 29.51], [-1.26, 10.45, 28.58], [-7.48, 6.43, 28.58], [-4.75, 5.06, 27.83], [1.54, 8.94, 27.82], [-3.29, 7.68, 26.93], [-4.47, 11.73, 26.86], [-2.29, 10.13, 25.93], [-3.34, 14.2, 25.97], [-1.23, 12.55, 25.16], [-0.12, 8.53, 25.17], [-6.53, 11.51, 24.62], [1.06, 2.13, 45.36], [2.44, 4.72, 44.48], [-6.3, 8.85, 44.52], [3.0, 7.13, 43.47], [-3.17, 3.17, 43.41], [-0.87, 1.62, 42.72], [-2.2, 5.67, 42.66], [0.58, 4.3, 41.96], [-8.14, 8.25, 41.98], [2.13, 6.9, 40.99], [-6.61, 10.9, 40.98], [3.13, 9.39, 40.15], [-3.15, 5.37, 40.14], [-1.01, 3.79, 39.26], [-9.78, 7.81, 39.26], [0.53, 6.5, 38.43], [-8.23, 10.52, 38.43], [-5.44, 9.21, 37.59], [-6.69, 13.23, 37.59], [-2.02, 3.56, 36.65], [4.24, 7.58, 36.65], [-1.11, 5.96, 35.71], [0.15, 1.93, 35.71], [-7.07, 8.66, 34.88], [1.69, 4.64, 34.88], [-3.03, 3.33, 34.04], [3.23, 7.35, 34.04], [-2.11, 5.73, 33.1], [-0.86, 1.7, 33.1], [-8.71, 8.12, 32.16], [0.05, 4.1, 32.16], [-7.16, 10.83, 31.32], [1.6, 6.81, 31.32], [-3.12, 5.5, 30.49], [-1.87, 1.47, 30.49], [-9.72, 7.92, 29.55], [-0.95, 3.98, 29.62], [1.32, 2.41, 28.7], [-0.03, 6.43, 28.63], [2.72, 5.11, 27.74], [-5.98, 9.05, 27.69], [4.33, 7.59, 26.94], [-1.99, 3.6, 27.15], [0.22, 2.08, 26.3], [-1.12, 6.15, 26.01], [0.85, 4.49, 25.2], [-7.85, 8.67, 25.01], [-3.64, 3.01, 24.96]], "largest_force_eV_per_A": 0.096}, "notes_on_the_results": {"warnings": ["KSmS₂'s bare levels, and so the dipole, are those of its partly filled plane, and may be far from a real surface's. So may the line-up, where the crystals hardly bond."]}, "run_times": ["structure search with the learned potential PET-MAD and D3 (276 atoms): 844 s on 16 vCPUs (Intel Xeon).", "r²SCAN+rVV10 potentials and edges of a bulk crystal in our DFT code, 2 runs (4 to 10 atoms): 5 to 12 s each on 16 vCPUs (AMD EPYC, Intel Xeon).", "HSE06 band edges of a bulk crystal in our DFT code (10 atoms): 6 s on 16 vCPUs (AMD EPYC).", "HSE06 band edges of a bulk crystal in our DFT code (4 atoms): 26 s on 16 vCPUs (Intel Xeon).", "r²SCAN+rVV10 relaxation of a slab in our DFT code, 3 runs (96 to 276 atoms): 188 to 2,582 s each on 16 vCPUs (Intel Xeon).", "r²SCAN+rVV10 single point of a slab in our DFT code, 3 runs (96 to 276 atoms): 78 to 369 s each on 16 vCPUs (Intel Xeon)."]}